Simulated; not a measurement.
{"subject": "Segregation of F to the Σ3 (110) twist boundary of Mo (bcc)", "series": ["Guests at the Σ3 (110) twist boundary of Mo (bcc), in which the guest changes", "F at the grain boundaries of Mo (bcc), in which the boundary changes", "F at the Σ3 (110) twist boundary of bcc metals, in which the host changes"], "method": "Plane-wave PAW r²SCAN, at a cutoff of 570 eV, with no spin–orbit coupling, zero-point energy or entropy. The periodic cell has 156 sites and one guest for every 0.84 nm² of the boundary, 9.5 Å from its images. Its size is fixed, and its second boundary, whose atoms are held, is 15.6 Å away. The learned potential PET-MAD proposed forms at the boundary from 72 starts. r²SCAN relaxed 10 of those forms, mostly the likeliest to be lowest. The perfect crystal, in a cell of 128 sites, was searched likewise. The starts had the guest both on sites and in holes, and an atom that it replaces goes to the perfect crystal. The boundary has more symmetry than the whole cell, so some of the forms that were relaxed may be near copies. Only the lowest of any that match is listed. A guest beside a vacancy wasn't tried, and a large one may lie lower there. Relaxations ran to 0.015 eV/Å, looser than the program's default, on 4 k-points with a Gaussian smearing of 0.25 eV. Each energy is a single point on 23 k-points, at a smearing of 0.15 eV, with a search for lower electronic states, extrapolated to no smearing. In those the program solves a few k-points and interpolates to the rest, which isn't its default, and the search's trials take a coarser mesh. The other cells' meshes are about as dense. The other methods are such single points on r²SCAN's lowest structures, scaled to their own volume of Mo: PBEsol (510 eV, lengths × 0.9932) and RPBE (510 eV, lengths × 1.008). Neighbours are an element's atoms up to 1.25 times as far as its nearest. A segregation energy is a form's energy less that of the guest's lowest form in the perfect crystal, so a negative one means that the boundary binds it. Whether the guest would dissolve or precipitate isn't tested.", "known_errors": "In our tests on 14 cases in metals, twice the area moved the lowest segregation energy by 0.04 eV on average (6% of the mean size, and at most 0.20 eV), and the change in the work of separation by 0.05 eV on average (5% of the mean size, and at most 0.39 eV). Harder searches on other potentials found a form over 0.05 eV lower, in the bulk or at the boundary, in none of 40 random cases, and on the faces in 1 of 40.", "lab_check": "This sort missed its lab check, of segregation energies in metals. Differences between guests' enthalpies in one metal were off by 0.43 eV, or 139% of their measured size. The median of three of our higher-energy boundaries stood for a polycrystal. Ours is the lowest site's energy at 0 K, while a measurement is made hot, and averages over many sites.", "clean_boundary": {"method": "r²SCAN", "crystal": "bcc", "sigma": 3, "disorientation_deg": 60.0, "energy_J_m2": 0.673, "excess_volume_A": 0.07, "work_of_separation_J_m2": 5.39, "roomiest_hole_radius_A": 1.93, "roomiest_hole_radius_in_the_bulk_A": 1.76, "repeat_in_coincidence_cells": 1, "found_by": "A search of 2,604 trials on interatomic potentials, ranked by the learned PET-MAD, varied the grains' slide, the boundary's number of atoms and its repeat, at the crystal's composition. r²SCAN relaxed the lowest candidates, and this is the lowest of those that ended soundly, or the simplest that ties with it."}, "doubts": ["Some of these results are doubtful; see the notes after them."], "in_the_perfect_crystal": [{"form": "in place of Mo", "r²SCAN": {"site_without_the_guest": {"neighbours": "14 Mo at a mean 2.91 Å", "Voronoi_volume_A3": 15.6}, "guest_off_that_site_A": 1.08, "guest_to_neighbours_A": {"Mo": [2.16, 2.32, 2.32, 2.33, 2.33]}, "guest_Voronoi_volume_A3": 14.8, "largest_move_of_the_host_A": 0.09, "guest_Bader_charge_e": -0.79}}, {"form": "interstitial", "r²SCAN": {"nearest_site_of_the_clean_cell_A": 1.76, "guest_to_neighbours_A": {"Mo": [2.03, 2.03, 2.03, 2.03]}, "guest_Voronoi_volume_A3": 11.0, "largest_move_of_the_host_A": 0.28, "guest_Bader_charge_e": -0.82, "above_the_lowest_eV": 0.34}}], "at_the_boundary": [{"form": "interstitial, on the plane", "r²SCAN": {"nearest_site_of_the_clean_cell_A": 1.86, "guest_to_neighbours_A": {"Mo": [2.08, 2.09, 2.16, 2.18, 2.18]}, "guest_Voronoi_volume_A3": 10.8, "largest_move_of_the_host_A": 0.22, "guest_Bader_charge_e": -0.83, "segregation_energy_eV": -0.83}}, {"form": "in place of Mo, 0.6 Å from the plane", "r²SCAN": {"site_without_the_guest": {"neighbours": "13 Mo at a mean 2.89 Å", "Voronoi_volume_A3": 15.8}, "guest_off_that_site_A": 0.87, "guest_to_neighbours_A": {"Mo": [2.14, 2.3, 2.32, 2.33]}, "guest_Voronoi_volume_A3": 15.1, "largest_move_of_the_host_A": 0.14, "guest_Bader_charge_e": -0.79, "segregation_energy_eV": -0.73}}], "lowest_form": {"segregation_energy_eV": {"r²SCAN": -0.83, "PBEsol": -0.68}, "agreement": "The methods agree on the sign. In r²SCAN and PBEsol the boundary binds the guest. They span 0.15 eV, or 18% of the largest."}, "cohesion": {"method": "The cell is parted at the weakest cut that was found for the clean boundary (others may be as weak) by 13 Å of vacuum, with a dipole correction, and relaxed. The change in the work of separation is the guest's energy on the faces less that in its lowest form at the boundary (Rice and Wang's measure), so a positive one strengthens it and a negative one embrittles it. This is ideal brittle parting, with no plasticity, and it matters only as far as the guest gathers there. r²SCAN relaxed 3 of the potential's forms on the faces.", "lab_check": "This sort passed its lab check, of the sign of a guest's effect on cohesion in metals. Most of those measurements are loose, and the size of the change is unchecked.", "with_the_guest_in_its_lowest_form_on_or_just_under_either_face": {"form": "added, 1.5 Å beyond the outermost plane of a face", "r²SCAN": {"guest_to_neighbours_A": {"Mo": [2.13, 2.29, 2.3]}, "largest_move_of_the_host_A": 0.09, "guest_Bader_charge_e": -0.75, "change_in_work_function_eV": 0.01, "segregation_energy_eV": -5.27}, "change_in_work_of_separation_eV_per_guest": {"r²SCAN": -4.44, "PBEsol": -4.55}, "at_this_coverage": {"r²SCAN": {"J_m2": -0.84, "percent_of_the_clean_work": -15.7}}, "agreement": "The methods agree on the sign. In r²SCAN and PBEsol it lowers the work of separation of the boundary. They span 0.11 eV, or 2% of the largest."}, "with_the_guest_left_where_that_cut_finds_it": "the same form"}, "structure": {"about": "The lowest form at the boundary, relaxed in r²SCAN, in Å, from the guest outwards. The boundary is normal to z.", "cell": [[7.718, 5.457, 0.0], [-7.718, 5.457, 0.0], [-1.294, -1.03, 29.101]], "atoms": "F 0.00 0.00 0.00; Mo -0.98 -1.43 -1.14; Mo 0.46 -1.46 1.42; Mo 1.85 -0.38 -1.05; Mo 0.41 1.59 1.43; Mo -0.94 1.62 -1.11; Mo -2.27 -0.39 1.31; Mo 1.72 2.42 -1.00; Mo 2.97 0.54 1.33; Mo 0.41 0.57 -3.27; Mo -2.19 2.36 1.28; Mo -3.44 0.58 -1.04; Mo 1.70 -3.09 -0.98; Mo -0.89 0.52 3.53; Mo -2.16 -0.34 -3.26; Mo 1.68 -0.39 3.54; Mo 0.40 -2.17 -3.26; Mo 2.97 -2.22 1.34; Mo -2.19 -3.11 1.26; Mo -3.46 -2.16 -1.07; Mo -0.89 -4.01 -1.05; Mo -0.89 -2.21 3.54; Mo 0.40 -4.05 1.34; Mo 0.40 4.17 1.34; Mo -0.89 4.20 -1.05; Mo 4.27 0.58 -1.06; Mo 1.69 2.36 3.55; Mo 2.98 -1.26 -3.26; Mo -2.17 2.39 -3.28; Mo 2.97 3.26 1.32; Mo 2.98 1.48 -3.27; Mo 0.42 3.31 -3.27; Mo 4.27 -2.14 -1.05; Mo -0.91 3.28 3.56; Mo -4.76 0.53 1.34; Mo -2.19 -3.10 -3.30; Mo 1.70 -3.14 3.58; Mo -3.46 -1.30 3.53; Mo -3.46 1.44 3.55; Mo 4.25 -1.30 3.54; Mo 5.53 -0.38 1.26; Mo -0.89 -1.26 -5.49; Mo 4.26 1.43 3.54; Mo 1.68 -0.34 -5.48; Mo -0.88 1.48 -5.49; Mo -4.74 -1.26 -3.26; Mo 0.41 -4.89 -3.26; Mo 0.40 -1.30 5.76; Mo -4.74 1.47 -3.25; Mo 0.39 1.43 5.76; Mo -6.02 -0.35 -0.98; Mo -0.90 -4.93 3.54; Mo -2.18 -0.39 5.75; Mo 1.69 2.38 -5.48; Mo 5.55 -0.34 -3.28; Mo 2.97 0.53 5.76; Mo 1.69 -3.07 -5.48; Mo -3.46 0.57 -5.48; Mo -2.18 2.34 5.75; Mo -3.46 -2.15 -5.49; Mo -0.88 -3.99 -5.49; Mo 2.97 -2.20 5.76; Mo -2.18 -3.12 5.75; Mo -0.88 4.20 -5.49; Mo 4.25 0.56 -5.50; Mo -6.03 -0.38 3.55; Mo 0.39 -4.03 5.76; Mo 0.40 4.16 5.76; Mo 4.26 -2.16 -5.49; Mo -4.74 0.52 5.77; Mo 0.40 0.57 -7.71; Mo -4.74 -2.20 5.76; Mo 5.53 -0.38 5.76; Mo -2.17 -0.34 -7.71; Mo 0.40 -2.16 -7.71; Mo -0.89 0.51 7.98; Mo -6.03 -0.34 -5.48; Mo 1.68 -0.39 7.98; Mo -0.90 -2.21 7.98; Mo -2.17 2.39 -7.71; Mo 2.97 -1.25 -7.71; Mo 2.97 1.48 -7.71; Mo 0.40 3.30 -7.71; Mo 1.68 2.34 7.98; Mo -2.17 -3.07 -7.71; Mo -0.89 3.24 7.98; Mo 1.68 -3.12 7.98; Mo -3.46 -1.30 7.99; Mo -3.46 1.43 7.99; Mo 0.40 -4.89 -7.71; Mo -4.75 -1.25 -7.71; Mo 4.26 -1.30 7.99; Mo 4.25 1.43 7.99; Mo -4.75 1.48 -7.71; Mo -0.89 -4.94 7.98; Mo 5.55 -0.34 -7.71; Mo -6.04 -0.39 7.99; Mo -0.88 -1.25 -9.93; Mo -0.88 1.48 -9.93; Mo 1.69 -0.34 -9.94; Mo 0.39 -1.30 10.19; Mo 0.39 1.43 10.19; Mo 1.69 2.39 -9.94; Mo -2.18 -0.39 10.20; Mo -3.46 0.57 -9.93; Mo 1.69 -3.07 -9.94; Mo 2.97 0.51 10.20; Mo -2.18 2.34 10.20; Mo -3.46 -2.15 -9.93; Mo -0.88 -3.98 -9.94; Mo 4.26 0.57 -9.93; Mo -0.89 4.21 -9.93; Mo 2.97 -2.22 10.20; Mo -2.18 -3.12 10.20; Mo 0.39 -4.03 10.19; Mo 0.39 4.15 10.19; Mo 4.26 -2.15 -9.93; Mo -4.75 0.51 10.20; Mo -4.75 -2.22 10.20; Mo 5.54 -0.39 10.20; Mo -6.03 -0.34 -9.94; Mo 0.40 0.58 -12.16; Mo -2.17 -0.34 -12.14; Mo 0.40 -2.15 -12.16; Mo -0.89 0.51 12.39; Mo 1.67 -0.38 12.39; Mo -2.17 2.39 -12.14; Mo 2.97 -1.25 -12.16; Mo 2.97 1.48 -12.16; Mo 0.40 3.31 -12.16; Mo -0.89 -2.22 12.39; Mo -2.17 -3.07 -12.14; Mo 1.67 2.35 12.39; Mo -0.89 3.24 12.39; Mo 1.67 -3.11 12.39; Mo -3.47 -1.32 12.46; Mo -3.47 1.41 12.46; Mo 0.40 -4.88 -12.16; Mo -4.75 -1.25 -12.16; Mo -4.75 1.48 -12.16; Mo 4.25 -1.32 12.46; Mo 4.25 1.41 12.46; Mo 5.55 -0.34 -12.14; Mo -0.89 -4.95 12.39; Mo -6.05 -0.38 12.39; Mo -0.90 -1.26 -14.34; Mo -0.90 1.47 -14.34; Mo 1.69 -0.32 -14.42; Mo 1.69 2.41 -14.42; Mo -3.45 0.59 -14.35; Mo 1.69 -3.05 -14.42; Mo -0.90 4.20 -14.34; Mo 4.27 0.59 -14.35; Mo 4.27 -2.14 -14.35; Mo 4.27 3.32 -14.35; Mo 1.69 5.14 -14.42; Mo 6.82 1.47 -14.34"}, "notes_on_the_results": {"doubts": ["In RPBE, at the boundary, there's no value. Another form or spin state lies over 0.05 eV below r²SCAN's lowest there, in that method."]}, "run_times": ["relaxations with the learned potential PET-MAD, which propose the guest's sites, 3 runs (128 to 156 atoms): 80 to 227 s each on 16 vCPUs (AMD EPYC).", "r²SCAN relaxation, 3 runs (128 to 129 atoms): 215 to 326 s each on 8 vCPUs (AMD EPYC).", "r²SCAN relaxation, in which at least one calculation stopped for want of memory: 594 s on 8 vCPUs (AMD EPYC).", "r²SCAN relaxation, 13 runs (129 to 157 atoms): 245 to 639 s each on 16 vCPUs (AMD EPYC, Intel Xeon).", "r²SCAN single point, with a search for lower electronic states, in the DFT code, 8 runs (128 to 157 atoms): 343 to 2,035 s each on 16 vCPUs (AMD EPYC).", "PBEsol stresses of the perfect crystal, for its lattice, in the DFT code (1 atoms): 5 s on 16 vCPUs (AMD EPYC).", "PBEsol single point, with a search for lower electronic states, in the DFT code, 6 runs (128 to 157 atoms): 30 to 44 s each on one H200.", "RPBE stresses of the perfect crystal, for its lattice, in the DFT code (1 atoms): 4 s on 16 vCPUs (AMD EPYC).", "RPBE single point, with a search for lower electronic states, in the DFT code, 6 runs (128 to 157 atoms): 18 to 47 s each on one H200.", "r²SCAN single point, with a search for lower electronic states, in the DFT code, in which at least one calculation stopped for want of memory, 2 runs (156 atoms): 1,266 to 1,539 s each on 16 vCPUs (AMD EPYC).", "r²SCAN single point, with a search for lower electronic states, in the DFT code, 5 runs (156 to 157 atoms): 65 to 106 s each on one H200.", "r²SCAN relaxation, 5 runs (156 to 157 atoms): 16 to 21 s each on one H200."]}